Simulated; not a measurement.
{"material": "Pnnm Pd₂B(010) on P2₁3 OsSi(100)", "family": "metals on semiconductors and insulators", "design": {"substrate": "OsSi", "film": "Pd2B", "fit": 1}, "method": "One abrupt interface between two stoichiometric slabs in vacuum, at 0 K, with the film strained to the substrate. Indices are on the axes of each space group's standard setting. Each crystal was relaxed beforehand in r²SCAN+rVV10 in VASP. The learned potential PET-MAD ranked its faces and endings, and with D3 chose the arrangement, and but for magnetic metals and some other magnets set the film's thinning and inner displacements and each slab's far face, which DFT holds as they are. r²SCAN+rVV10 in our DFT code (PAW, 480 eV, dipole correction) relaxed up to 6 Å on each side of the interface, and the same atoms of each slab alone, for up to three pairs of endings. The values are those of the pair with the highest work of separation less the cost of its two cuts, which is the potential's less what the bare slabs gain in DFT. Band edges are those of the unstrained bulk crystals in HSE06, plus any spin–orbit shift from r²SCAN in VASP, lined up by the atoms' potentials in each slab's middle, and followed to the interface along any field there.", "check_against_measurements": {"summary": "The barriers were compared with published measurements on 249 pairs, whatever face was measured and with a pair's two barriers related by its measured gap, and were 0.45 eV off for electrons and 0.53 for holes (root mean square), with the largest misses on wide gaps. Their differences between two substrates under one metal beat predicting none, though for electrons only narrowly without the gaps of over 5 eV, but those between two metals on one substrate didn't: they were 0.44 eV off against 0.38, though 70% of those measured at 0.2 eV or more had the right sign. The works were compared with those of 62 pairs, mostly from liquid drops on ceramics or glass and then raised by 28% (the median by which the solid metals' calculated surface energies exceed their liquids' measured surface tensions), and were 0.76 J/m² too high on average, most of all on nitrides, SiC and diamond, and their differences were worse than predicting none (1.04 against 0.54 J/m²). The dipole is unchecked. Where two metals' barriers were calculated to differ by 0.65 eV or more, the measured difference was typically a third of that, so a ranking of metals is the calculation's, and may not hold in real contacts. The 25 electron barriers that were calculated at 0.6 eV or less, with 1.5 eV or more for holes, were 0.5 eV too low on average. About a fifth of the library was added after this comparison: most of its magnets, ordered alloys and semimetals, every crystal of over 24 atoms, and those with Pr, Nd or a noble gas. Eleven electron barriers with those metals, seven of them Cr's, were then 0.77 eV off, or 0.43 without Cr on BN, which was 2.2 eV too low. Three more were stopped unfinished.", "properties": {"electron barrier": {"bar": "missed, with an error in a change of substrate of 0.63 eV, against a bar of 0.40 and 1.31 for predicting no change", "least_change_taken_as_resolved": "0.65 eV"}, "hole barrier": {"bar": "missed, with an error in a change of substrate of 0.80 eV, against a bar of 0.40 and 1.71 for predicting no change", "least_change_taken_as_resolved": "0.8 eV"}}, "failed": {"a barrier's change between two metals on one substrate": "an error of 0.44 eV, against a bar of 0.40 and 0.38 for predicting no change", "work of separation": "an error in a change of 1.04 J/m², against a bar of 0.45 and 0.54 for predicting no change"}}, "known_limit": "Against measurements of liquid metals on crystals with a gap, this method's works of separation did worse than predicting no change. They are those of ideal, clean faces, and can be many times the measured ones, above all on diamond, SiC and nitrides.", "warnings": ["Nothing tests how far the two crystals would react in time, or whether this interface could be grown. Other faces, endings or oxygen contents can give very different values."], "caution": "Some of these results are doubtful; see the notes after them.", "substrate": {"formula": "OsSi", "space_group": "P2_13", "lattice_lengths_A": [4.744, 4.744, 4.744], "face": "(100)", "cells_in_the_ending": 1, "outer_planes_before_relaxing": "OsSi, OsSi at 1.1 Å, OsSi at 2.5 Å", "on_the_relaxed_bare_face": "each element's outermost atom lies at a depth of 0.0 Å for Si and 0.1 Å for Os", "hse06_gap_eV": 0.79, "r2scan_rvv10_gap_without_spin_orbit_coupling_eV": 0.62, "spin_orbit_coupling_included": true, "bare_ionisation_energy_eV": 4.99, "bare_electron_affinity_eV": 4.2}, "film": {"formula": "Pd2B", "space_group": "Pnnm", "lattice_lengths_A": [4.702, 5.133, 3.137], "face": "(010)", "cells_in_the_ending": 1, "outer_planes_before_relaxing": "Pd, B at 0.8 Å, Pd at 1.6 Å, Pd at 2.6 Å", "on_the_relaxed_bare_face": "each element's outermost atom lies at a depth of 0.0 Å for Pd and 0.6 Å for B", "note": "The lattice lengths are the unstrained crystal's, and the bare levels the strained film's.", "bare_work_function_eV": 4.61}, "fit": "3 cells of Pd₂B(010) on 2 of OsSi(100), with [100] along [010], in 45.0 Å² and 125 atoms; the film is strained by +0.9% and +0.8% in the plane and −1.1% along its normal", "values": {"electron_barrier_eV": 0.73, "hole_barrier_eV": 0.06, "work_of_separation_J_per_m2": 3.5, "shortest_distance_across_A": 2.03, "interface_dipole_eV": -0.32}, "standard_errors": {"electron_barrier_eV": 0.2, "hole_barrier_eV": 0.2, "interface_dipole_eV": 0.2}, "definitions": {"electron_barrier_eV": "The substrate's conduction edge less the Fermi level.", "hole_barrier_eV": "The Fermi level less the substrate's valence edge.", "work_of_separation_J_per_m2": "The energy to part the interface into two relaxed slabs, with the film still strained.", "shortest_distance_across_A": "The shortest distance between an atom of the substrate and one of the film.", "interface_dipole_eV": "How far joining raises the film's levels against the substrate's, from where a common vacuum level puts them.", "standard_errors": "Rough allowances for tied endings, a field in a slab, charge in r²SCAN's bands or a semimetal's gap on the k-mesh. They aren't statistical, and leave out the method's own error."}, "search": ["the learned potential PET-MAD, with D3's dispersion, relaxed 32 placings, and has a work of separation of 3.97 J/m² for this one", "OsSi ends, before relaxing and in one cell of its face, in OsSi, OsSi at 1.1 Å, OsSi at 2.5 Å", "Pd₂B ends, before relaxing and in one cell of its face, in Pd, B at 0.8 Å, Pd at 1.6 Å, Pd at 2.6 Å"], "other_endings": [], "bonding": "shortest distance across 2.03 Å (B–Os, the film's atom first); contacts within 1.17 times their covalent radii and 0.7 Å of both atoms' shortest: B–Os 8.9 per nm² at 2.03–2.39 Å, Pd–Si 11.1 per nm² at 2.26–2.69 Å, Pd–Os 6.7 per nm² at 2.71–2.87 Å", "structure": {"cell_A": [[4.744, 0.0, 0.0], [0.0, 9.488, 0.0], [0.0, 0.0, 48.0]], "symbols": "Os Si Si Os Os Si Si Os Os Si Si Os Os Si Si Os Os Si Si Os Os Si Si Os Os Si Si Os Os Si Si Os Os Si Si Os Os Si Si Os Os Si Si Os Os Si Si Os Os Si Si Os Os Si Si Os Os Si Si Os Os Si Si Os Os Si Si Os Os Si Si Os Os Si Si Os Os Si Si Os Pd B Pd Pd B Pd Pd B Pd Pd B Pd Pd B Pd Pd B Pd Pd B Pd Pd B Pd Pd B Pd Pd B Pd Pd B Pd Pd B Pd Pd B Pd Pd B Pd Pd B Pd", "substrate_atoms": 80, "positions_from_the_learned_potential_A": [[0.49, 1.97, 6.62], [2.91, 2.83, 6.59], [0.39, 4.32, 7.24], [2.87, 0.48, 7.47], [1.84, 2.96, 8.8], [4.3, 1.94, 8.85], [1.98, 0.44, 9.68], [4.17, 4.16, 9.86], [0.57, 1.78, 11.06], [2.78, 2.78, 11.22], [0.41, 4.34, 12.04], [2.97, 0.59, 12.22], [1.78, 2.97, 13.41], [4.34, 1.96, 13.59], [1.96, 0.41, 14.41], [4.15, 4.15, 14.6], [0.59, 1.78, 15.78], [2.78, 2.78, 15.97], [0.41, 4.34, 16.78], [2.97, 0.59, 16.97], [1.78, 2.97, 18.15], [4.34, 1.96, 18.34], [1.96, 0.41, 19.16], [4.15, 4.15, 19.34], [0.59, 1.78, 20.52], [2.78, 2.78, 20.71], [0.41, 4.34, 21.53], [2.97, 0.59, 21.71], [1.78, 2.97, 22.9], [4.34, 1.96, 23.08], [1.96, 0.43, 23.9], [4.15, 4.14, 24.07], [0.6, 1.83, 25.28], [2.77, 2.84, 25.5], [0.43, 4.27, 26.28], [2.93, 0.64, 26.4], [1.7, 2.86, 27.84], [4.24, 1.89, 27.94], [1.75, 0.36, 28.57], [4.26, 4.41, 28.93], [0.49, 6.71, 6.62], [2.91, 7.57, 6.59], [0.39, 9.06, 7.24], [2.87, 5.22, 7.47], [1.84, 7.7, 8.8], [4.3, 6.68, 8.85], [1.98, 5.18, 9.68], [4.17, 8.9, 9.86], [0.57, 6.52, 11.06], [2.78, 7.53, 11.22], [0.41, 9.08, 12.04], [2.97, 5.34, 12.22], [1.78, 7.71, 13.41], [4.34, 6.71, 13.59], [1.96, 5.15, 14.41], [4.15, 8.89, 14.6], [0.59, 6.52, 15.78], [2.78, 7.53, 15.97], [0.41, 9.08, 16.78], [2.97, 5.34, 16.97], [1.78, 7.71, 18.15], [4.34, 6.71, 18.34], [1.96, 5.15, 19.16], [4.15, 8.89, 19.34], [0.59, 6.52, 20.52], [2.78, 7.53, 20.71], [0.41, 9.08, 21.53], [2.97, 5.34, 21.71], [1.78, 7.71, 22.9], [4.34, 6.71, 23.08], [1.96, 5.14, 23.88], [4.16, 8.91, 24.07], [0.58, 6.48, 25.24], [2.8, 7.47, 25.39], [0.4, 9.1, 26.22], [2.96, 5.26, 26.42], [1.78, 7.66, 27.52], [4.3, 6.72, 27.88], [1.68, 5.41, 28.43], [4.21, 8.99, 28.77], [0.09, 4.01, 41.41], [3.67, 2.43, 40.8], [2.49, 4.01, 40.06], [0.13, 2.43, 39.0], [1.32, 4.01, 38.28], [2.48, 2.43, 37.49], [0.11, 4.01, 36.52], [3.69, 2.43, 35.74], [2.52, 4.03, 34.98], [0.15, 2.4, 34.07], [1.36, 4.04, 33.12], [2.46, 2.4, 32.64], [4.58, 3.67, 31.67], [0.67, 2.65, 29.84], [2.01, 4.24, 30.39], [0.09, 7.17, 41.41], [3.67, 5.59, 40.8], [2.49, 7.18, 40.06], [0.13, 5.59, 39.0], [1.32, 7.18, 38.28], [2.48, 5.59, 37.49], [0.11, 7.17, 36.52], [3.69, 5.59, 35.74], [2.52, 7.19, 35.0], [0.25, 5.6, 34.01], [1.38, 7.2, 33.2], [2.66, 5.67, 32.58], [0.28, 7.28, 31.44], [4.0, 5.45, 30.77], [2.75, 6.97, 30.06], [0.09, 0.85, 41.41], [3.67, 8.76, 40.8], [2.49, 0.85, 40.06], [0.13, 8.76, 39.0], [1.32, 0.85, 38.28], [2.48, 8.76, 37.49], [0.11, 0.85, 36.52], [3.69, 8.76, 35.74], [2.5, 0.82, 35.01], [0.2, 8.75, 33.99], [1.29, 0.83, 33.2], [2.61, 8.8, 32.47], [0.6, 0.8, 31.15], [3.67, 8.97, 30.71], [3.06, 1.69, 30.07]], "relaxed_positions_A": [[0.49, 1.97, 6.62], [2.91, 2.83, 6.59], [0.39, 4.32, 7.24], [2.87, 0.48, 7.47], [1.84, 2.96, 8.8], [4.3, 1.94, 8.85], [1.98, 0.44, 9.68], [4.17, 4.16, 9.86], [0.57, 1.78, 11.06], [2.78, 2.78, 11.22], [0.41, 4.34, 12.04], [2.97, 0.59, 12.22], [1.78, 2.97, 13.41], [4.34, 1.96, 13.59], [1.96, 0.41, 14.41], [4.15, 4.15, 14.6], [0.59, 1.78, 15.78], [2.78, 2.78, 15.97], [0.41, 4.34, 16.78], [2.97, 0.59, 16.97], [1.78, 2.97, 18.15], [4.34, 1.96, 18.34], [1.96, 0.41, 19.16], [4.15, 4.15, 19.34], [0.59, 1.78, 20.52], [2.78, 2.78, 20.71], [0.41, 4.34, 21.53], [2.97, 0.59, 21.71], [1.78, 2.97, 22.9], [4.34, 1.96, 23.08], [1.96, 0.41, 23.91], [4.15, 4.14, 24.09], [0.6, 1.8, 25.27], [2.79, 2.8, 25.51], [0.45, 4.3, 26.31], [2.95, 0.58, 26.42], [1.74, 2.85, 27.76], [4.29, 1.84, 27.96], [1.71, 0.36, 28.59], [4.3, 4.26, 28.89], [0.49, 6.71, 6.62], [2.91, 7.57, 6.59], [0.39, 9.06, 7.24], [2.87, 5.22, 7.47], [1.84, 7.7, 8.8], [4.3, 6.68, 8.85], [1.98, 5.18, 9.68], [4.17, 8.9, 9.86], [0.57, 6.52, 11.06], [2.78, 7.53, 11.22], [0.41, 9.08, 12.04], [2.97, 5.34, 12.22], [1.78, 7.71, 13.41], [4.34, 6.71, 13.59], [1.96, 5.15, 14.41], [4.15, 8.89, 14.6], [0.59, 6.52, 15.78], [2.78, 7.53, 15.97], [0.41, 9.08, 16.78], [2.97, 5.34, 16.97], [1.78, 7.71, 18.15], [4.34, 6.71, 18.34], [1.96, 5.15, 19.16], [4.15, 8.89, 19.34], [0.59, 6.52, 20.52], [2.78, 7.53, 20.71], [0.41, 9.08, 21.53], [2.97, 5.34, 21.71], [1.78, 7.71, 22.9], [4.34, 6.71, 23.08], [1.97, 5.14, 23.9], [4.16, 8.9, 24.06], [0.6, 6.5, 25.25], [2.8, 7.5, 25.44], [0.41, 9.07, 26.23], [2.98, 5.31, 26.45], [1.73, 7.65, 27.59], [4.26, 6.67, 28.05], [1.68, 5.39, 28.46], [4.16, 8.99, 28.78], [0.07, 4.07, 41.47], [3.65, 2.49, 40.86], [2.47, 4.07, 40.12], [0.11, 2.49, 39.06], [1.3, 4.07, 38.34], [2.46, 2.49, 37.54], [0.09, 4.07, 36.58], [3.67, 2.49, 35.8], [2.52, 4.08, 35.02], [0.13, 2.46, 34.1], [1.32, 4.09, 33.21], [2.46, 2.47, 32.68], [4.6, 3.81, 31.7], [0.7, 2.63, 29.9], [2.05, 4.29, 30.4], [0.07, 7.23, 41.47], [3.65, 5.65, 40.86], [2.47, 7.23, 40.12], [0.11, 5.65, 39.06], [1.3, 7.23, 38.34], [2.46, 5.65, 37.54], [0.09, 7.23, 36.58], [3.67, 5.65, 35.8], [2.51, 7.24, 35.04], [0.2, 5.65, 34.06], [1.35, 7.25, 33.24], [2.59, 5.7, 32.62], [0.18, 7.27, 31.52], [3.91, 5.49, 30.61], [2.63, 7.08, 30.16], [0.07, 0.9, 41.47], [3.65, 8.81, 40.86], [2.47, 0.91, 40.12], [0.11, 8.81, 39.06], [1.3, 0.9, 38.34], [2.46, 8.81, 37.54], [0.09, 0.9, 36.58], [3.67, 8.81, 35.8], [2.49, 0.88, 35.05], [0.18, 8.81, 34.05], [1.29, 0.89, 33.25], [2.58, 8.85, 32.52], [0.52, 0.84, 31.24], [3.59, 9.03, 30.72], [2.95, 1.69, 30.1]], "largest_force_eV_per_A": 0.067}, "notes_on_the_results": {"warnings": ["Alone, the slab of OsSi has states deep in its gap, as a face that isn't fully reconstructed does. Its bare levels, the dipole and the work may therefore be far from a real surface's, and so may the line-up where the crystals hardly bond.", "The Fermi level has reached r²SCAN's own valence band, whose carriers hold it back, so the barriers are less sure. The edges are read just behind the relaxed atoms.", "The joined cell has rearranged, moving an atom of B in Pd₂B by 2.0 Å, and another search could end elsewhere."]}, "run_times": ["structure search with the learned potential PET-MAD and D3 (125 atoms): 242 s on 16 vCPUs (Intel Xeon).", "r²SCAN+rVV10 potentials and edges of a bulk crystal in our DFT code (8 atoms): 5 s on 16 vCPUs (AMD EPYC).", "HSE06 band edges of a bulk crystal in our DFT code (8 atoms): 7 s on 16 vCPUs (AMD EPYC).", "r²SCAN+rVV10 relaxation of a slab in our DFT code, 3 runs (45 to 125 atoms): 74 to 266 s each on 16 vCPUs (Intel Xeon).", "r²SCAN+rVV10 single point of a slab in our DFT code, 3 runs (45 to 125 atoms): 72 to 847 s each on 16 vCPUs (Intel Xeon)."]}